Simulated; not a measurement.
{"reaction": "MoO2Cl2 + SiH4 → MoO2(SiH3)Cl + HCl", "what": "Silylation in the gas: the SiH3 of SiH4 takes the place of Cl on Mo, and that leaves with its H.", "about": "One reaction of two uncharged molecules in the gas. The first is a precursor for atomic layer or chemical vapour deposition, a fragment of one or the product of its earlier exchanges, and the other a co-reactant, etchant, by-product or radical that it may meet. Such reactions run where doses overlap, and are only analogues of those on a surface. The reaction was listed by rule, so the same pair may react faster in another way, and its molecules may never have been made. Each is taken as a monomer, though some, such as BH3 and many of Al's, dimerise. Formulas show which atoms are joined, and no multiple bonds.", "method": {"program": "PySCF 2.15.1, in Gaussian basis sets with density fitting. Elements beyond Kr have scalar-relativistic core potentials, and lighter ones no relativity.", "search": "The learned potential OrbMol-v2 searched each molecule's shapes, conformers and spins. It sought the path from random guesses with the bonds half made, and by drawing the free molecules together, and followed each saddle down on both sides. Isomers of one complex are taken to interconvert freely.", "structures": "The lowest few forms of each molecule and the lowest path's saddles were relaxed in ωB97X-D3(BJ), in def2-TZVP with def2-SVP on C and H. So were that path's intermediates, and the reactants' complex and the deepest one where the potential binds them by over 34 kJ/mol, in one whole spin. That functional also gave the harmonic vibrations (by finite differences), the dipoles, the Mayer bond orders and the Hirshfeld charges, whose free atoms are spherical, spin-restricted Hartree–Fock ones.", "energies": "Single points on those structures in def2-TZVPD, with no counterpoise correction. ωB97M-V is the main method, and each molecule has the spin that is lowest in it. Open shells are unrestricted, and so is a singlet saddle, pair's complex or molecule with a partly filled d shell, where ωB97X-D3(BJ) finds that lower. Those states were tested for stability only in that functional, from which the others start. The d⁰ molecules of Cr, Ru and Os were tested too, unless a doubt says otherwise, but are taken as open shells only where all four functionals prefer that by 8 kJ/mol or more, since exact exchange favours it. Other singlet molecules are restricted and untested. r²SCAN has no exact exchange, and usually puts barriers too low. Spin–orbit coupling is left out, but for the levels of free O, OH and halogen atoms, which are from separate first-order PBE0 runs in our DFT code.", "CCSD(T)": "On restricted Hartree–Fock orbitals with a frozen core, in def2-TZVPP, plus MP2's change on going to def2-QZVPP. It isn't extrapolated to a complete basis. Transition metals' outer s and p shells, and the d shells of Ga to Br and In to I, are correlated in these valence bases with no counterpoise correction, which overbinds their saddles and complexes (by up to 26 kJ/mol, or 39%, in a few tests in MP2).", "thermal_terms": "Ideal gases at 1 bar, of rigid rotors with unscaled harmonic vibrations, each in one conformer. The entropy of modes under about 100 cm⁻¹ is damped by Grimme's formula. All the methods share these terms.", "rates": "Transition-state theory from the free reactants over each saddle, with Eckart's tunnelling. That is in series with their meeting, as hard spheres 5 Å across, and with the products' parting, by detailed balance with such a meeting (or for a single product, with its falling apart at kT/h). They're forward rates, in the limit of high pressure, with any complex in a steady state. An error of 10 kJ/mol changes one eightfold at 300 °C. The shared entropies' error can be tenfold too, and isn't in the spread."}, "known_errors": ["Against measurements on small molecules, ωB97M-V missed three of our five marks. Its reaction enthalpies are off by 7 kJ/mol on average (8%) in 27 cases with no transition metal, which passed, and by 20 (24%) in 14 with one, which missed. Its 16 rates of abstraction are off threefold on average, which passed. Its 12 other rates are off twentyfold, and their changes between like cases by 106%, which missed. The worst are its only two of transition metals: Ti(NMe2)4 with NH3 is ten million times too slow, for no known reason, and Fe(CO)4 with H2, which changes spin, 20,000 times too fast. Its 20 activation energies are off by 7 kJ/mol (42%), which missed. In that order CCSD(T), which lacks that Ti case, is off by 6%, 16%, elevenfold, eightfold and 21%. Four more cases have no calculated rate. Nearly all the rates are of silanes and germanes, and none is of Mo, W, Ru, Rh or Ir, nor of an exchange between centres, a silylation, an addition to an oxo or a transfer of O.", "In 47 random cases with a rate, most of them small, a separate search from other random starts gave one over ten times higher in 1 (2%), by 300,000 times, and over ten times lower in 2.", "DFT refines only the potential's lowest saddle for a stage, unless that fails. "], "molecules": {"MoO2Cl2": {"spin": "singlet", "reacting_bonds": ["Mo–Cl 2.24 Å, order 1.00"], "charges_e": ["Mo +0.89"], "dipole_D": 1.02, "symmetry_number": 2}, "SiH4": {"spin": "singlet", "reacting_bonds": ["H–Si 1.48 Å, order 0.96"], "dipole_D": 0.0, "symmetry_number": 12}, "MoO2(SiH3)Cl": {"spin": "singlet", "reacting_bonds": ["Mo–Si 2.55 Å, order 0.93"], "charges_e": ["Mo +0.78"], "dipole_D": 1.82, "symmetry_number": 1}, "HCl": {"spin": "singlet", "reacting_bonds": ["H–Cl 1.28 Å, order 0.99"], "dipole_D": 1.26, "symmetry_number": 1}}, "reaction_enthalpy_at_298_K_kJ_mol": {"ωB97M-V": 106.0, "PW6B95-D3(BJ)": 109.7, "PBE0-D3(BJ)": 105.4, "r²SCAN-D4": 122.1, "CCSD(T)": 108.4, "range": "16.7 kJ/mol, 15% of their mean size", "signs": "agree"}, "of_which_zero_point_kJ_mol": -3.7, "reaction_entropy_at_298_K_J_mol_K": 19.2, "ωB97M-V_reaction_free_energy_at_1_bar_kJ_mol": {"100 °C": 99.1, "200 °C": 97.3, "300 °C": 95.4, "400 °C": 93.3}, "paths": [{"whole_spin": "singlet", "tries": 192, "path": "The lowest found. A lower one may exist.", "stages": [{"saddle_between": "the reactants' complex and the products' complex, by descents in DFT", "imaginary_mode_cm-1": "602i", "enthalpy_over_the_free_reactants_at_298_K_kJ_mol": {"ωB97M-V": 166.3, "PW6B95-D3(BJ)": 159.0, "PBE0-D3(BJ)": 145.5, "r²SCAN-D4": 153.2, "CCSD(T)": 161.5, "range": "20.8 kJ/mol, 13% of their mean size", "signs": "agree"}, "of_which_zero_point_kJ_mol": -3.0, "entropy_at_298_K_J_mol_K": -131.0, "parting": ["Mo–Cl 2.59 Å, order 0.52", "H–Si 1.95 Å, order 0.20"], "forming": ["Mo–Si 2.68 Å, order 0.70", "H–Cl 1.45 Å, order 0.55"], "other_bonds_between_the_two": ["Mo–H 2.04 Å, order 0.18"], "charge_on_the_first_reactants_atoms_e": -0.1, "structure_Å": "Mo 0.00 0.00 0.00; Cl -1.82 0.70 1.20; Cl -1.71 0.14 -1.94; O 1.09 1.24 -0.16; O 0.70 -1.19 0.95; Si 1.20 -1.59 -1.80; H 2.59 -1.33 -1.38; H 0.74 -2.96 -1.48; H 1.05 -1.33 -3.26; H -0.41 -0.49 -1.94"}]}], "rates": {"°C": [100, 200, 300, 400], "log10_rate_constant_cm3_per_molecule_and_s": {"ωB97M-V": [-36.4, -31.4, -28.0, -25.6], "PW6B95-D3(BJ)": [-35.4, -30.6, -27.4, -25.1], "PBE0-D3(BJ)": [-33.5, -29.1, -26.1, -24.0], "r²SCAN-D4": [-34.6, -29.9, -26.8, -24.6], "CCSD(T)": [-35.8, -30.9, -27.6, -25.3], "range": [2.9, 2.3, 1.9, 1.6]}, "ωB97M-V_log10_chance_per_collision": [-27.1, -22.1, -18.7, -16.4], "ωB97M-V_limited_at_300_°C_by": "a saddle", "ωB97M-V_tunnelling_factor_at_the_highest_saddle": [1.3, 1.2, 1.1, 1.1]}, "doubts": ["Some of these results are doubtful; see the notes after them."], "notes_on_the_results": {"doubts": ["In ωB97X-D3(BJ) MoO2(SiH3)Cl has a singlet form at least 20 kJ/mol lower, in which a new O–Si bond has formed, so it may not last."]}, "run_times": ["search over shapes, conformers and spins, with the learned potential OrbMol-v2, 4 runs (2 to 8 atoms): 10 to 24 s each on 4 vCPUs (AMD EPYC, Intel Xeon).", "ωB97X-D3(BJ) relaxations and vibrations, and single points in four functionals, in PySCF, 2 runs (5 to 8 atoms): 182 to 259 s each on 8 vCPUs (AMD EPYC, Intel Xeon).", "ωB97X-D3(BJ) relaxations and vibrations, and single points in four functionals, in PySCF, 2 runs (2 to 5 atoms): 8 to 24 s each on 4 vCPUs (AMD EPYC).", "search for a reaction's path, with the learned potential OrbMol-v2, 2 runs (10 atoms): 195 to 496 s each on 16 vCPUs (AMD EPYC).", "ωB97X-D3(BJ) saddle search and vibrations, and single points in four functionals, in PySCF (10 atoms): 1,069 s on 8 vCPUs (AMD EPYC).", "CCSD(T) in a triple-zeta basis, and MP2 in that and a quadruple-zeta one, in PySCF (10 atoms): 934 s on 16 vCPUs (AMD EPYC).", "CCSD(T) in a triple-zeta basis, and MP2 in that and a quadruple-zeta one, in PySCF, 2 runs (5 to 8 atoms): 304 to 783 s each on 8 vCPUs (AMD EPYC).", "CCSD(T) in a triple-zeta basis, and MP2 in that and a quadruple-zeta one, in PySCF, 2 runs (2 to 5 atoms): 4 to 38 s each on 4 vCPUs (AMD EPYC)."]}